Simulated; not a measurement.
{"material": "Pm-3m MgPd(111) on Fdd2 Sr₃P₄(010)", "family": "metals on semiconductors and insulators", "design": {"substrate": "Sr3P4", "film": "MgPd", "fit": 1}, "method": "One abrupt interface between two stoichiometric slabs in vacuum, at 0 K, with the film strained to the substrate. Indices are on the axes of each space group's standard setting. Each crystal was relaxed beforehand in r²SCAN+rVV10 in VASP. The learned potential PET-MAD ranked its faces and endings, and with D3 chose the arrangement, and but for magnetic metals and some other magnets set the film's thinning and inner displacements and each slab's far face, which DFT holds as they are. r²SCAN+rVV10 in our DFT code (PAW, 480 eV, dipole correction) relaxed up to 6 Å on each side of the interface, and the same atoms of each slab alone, for up to three pairs of endings. The values are those of the pair with the highest work of separation less the cost of its two cuts, which is the potential's less what the bare slabs gain in DFT. Band edges are those of the unstrained bulk crystals in HSE06, plus any spin–orbit shift from r²SCAN in VASP, lined up by the atoms' potentials in each slab's middle, and followed to the interface along any field there.", "check_against_measurements": {"summary": "The barriers were compared with published measurements on 249 pairs, whatever face was measured and with a pair's two barriers related by its measured gap, and were 0.45 eV off for electrons and 0.53 for holes (root mean square), with the largest misses on wide gaps. Their differences between two substrates under one metal beat predicting none, though for electrons only narrowly without the gaps of over 5 eV, but those between two metals on one substrate didn't: they were 0.44 eV off against 0.38, though 70% of those measured at 0.2 eV or more had the right sign. The works were compared with those of 62 pairs, mostly from liquid drops on ceramics or glass and then raised by 28% (the median by which the solid metals' calculated surface energies exceed their liquids' measured surface tensions), and were 0.76 J/m² too high on average, most of all on nitrides, SiC and diamond, and their differences were worse than predicting none (1.04 against 0.54 J/m²). The dipole is unchecked. Where two metals' barriers were calculated to differ by 0.65 eV or more, the measured difference was typically a third of that, so a ranking of metals is the calculation's, and may not hold in real contacts. The 25 electron barriers that were calculated at 0.6 eV or less, with 1.5 eV or more for holes, were 0.5 eV too low on average. About a fifth of the library was added after this comparison: most of its magnets, ordered alloys and semimetals, every crystal of over 24 atoms, and those with Pr, Nd or a noble gas. Eleven electron barriers with those metals, seven of them Cr's, were then 0.77 eV off, or 0.43 without Cr on BN, which was 2.2 eV too low. Three more were stopped unfinished.", "properties": {"electron barrier": {"bar": "missed, with an error in a change of substrate of 0.63 eV, against a bar of 0.40 and 1.31 for predicting no change", "least_change_taken_as_resolved": "0.65 eV"}, "hole barrier": {"bar": "missed, with an error in a change of substrate of 0.80 eV, against a bar of 0.40 and 1.71 for predicting no change", "least_change_taken_as_resolved": "0.8 eV"}}, "failed": {"a barrier's change between two metals on one substrate": "an error of 0.44 eV, against a bar of 0.40 and 0.38 for predicting no change", "work of separation": "an error in a change of 1.04 J/m², against a bar of 0.45 and 0.54 for predicting no change"}}, "known_limit": "Against measurements of liquid metals on crystals with a gap, this method's works of separation did worse than predicting no change. They are those of ideal, clean faces, and can be many times the measured ones, above all on diamond, SiC and nitrides. Our DFT code often warns that a k-mesh, which is shifted off Γ, lacks the crystal's symmetry. For 107 bulk crystals with that warning, the HSE06 gaps were within 0.1 eV of VASP's. Its effect on the slabs is untested.", "warnings": ["Nothing tests how far the two crystals would react in time, or whether this interface could be grown. Other faces, endings or oxygen contents can give very different values."], "substrate": {"formula": "Sr3P4", "space_group": "Fdd2", "lattice_lengths_A": [14.271, 17.356, 5.837], "face": "(010)", "cells_in_the_ending": 1, "outer_planes_before_relaxing": "SrP, SrP₂ at 1.4 Å, SrP at 2.8 Å", "on_the_relaxed_bare_face": "each element's outermost atom lies at a depth of 0.0 Å for Sr and 0.0 Å for P", "hse06_gap_eV": 1.5, "r2scan_rvv10_gap_without_spin_orbit_coupling_eV": 1.08, "spin_orbit_coupling_included": true, "bare_ionisation_energy_eV": 3.76, "bare_electron_affinity_eV": 2.26}, "film": {"formula": "MgPd", "space_group": "Pm-3m", "lattice_lengths_A": [3.142, 3.142, 3.142], "face": "(111)", "cells_in_the_ending": 1, "outer_planes_before_relaxing": "Pd, Mg at 0.9 Å, Pd at 1.8 Å, Mg at 2.7 Å", "on_the_relaxed_bare_face": "each element's outermost atom lies at a depth of 0.0 Å for Pd and 0.6 Å for Mg", "note": "The lattice lengths are the unstrained crystal's, and the bare levels the strained film's.", "bare_work_function_eV": 4.42}, "fit": "5 cells of MgPd(111) on 2 of Sr₃P₄(010), with [1-21] along [101], in 83.3 Å² and 154 atoms; the film is strained by +1.7% and −4.2% in the plane and +1.2% along its normal", "values": {"electron_barrier_eV": 0.61, "hole_barrier_eV": 0.89, "work_of_separation_J_per_m2": 1.46, "shortest_distance_across_A": 2.28, "interface_dipole_eV": 1.55}, "standard_errors": {}, "definitions": {"electron_barrier_eV": "The substrate's conduction edge less the Fermi level.", "hole_barrier_eV": "The Fermi level less the substrate's valence edge.", "work_of_separation_J_per_m2": "The energy to part the interface into two relaxed slabs, with the film still strained.", "shortest_distance_across_A": "The shortest distance between an atom of the substrate and one of the film.", "interface_dipole_eV": "How far joining raises the film's levels against the substrate's, from where a common vacuum level puts them."}, "search": ["the learned potential PET-MAD, with D3's dispersion, relaxed 32 placings of 2 pairs of endings, and has a work of separation of 1.61 J/m² for this one", "Sr₃P₄ ends, before relaxing and in one cell of its face, in SrP, SrP₂ at 1.4 Å, SrP at 2.8 Å", "MgPd ends, before relaxing and in one cell of its face, in Pd, Mg at 0.9 Å, Pd at 1.8 Å, Mg at 2.7 Å"], "other_endings": ["in the same DFT with MgPd ending in Mg, Pd at 0.9 Å, Mg at 1.8 Å, Pd at 2.7 Å, which ranks 0.51 J/m² behind: electron barrier 0.21 eV, hole barrier 1.29 eV, dipole +0.96 eV and work of separation 0.95 J/m², with a bare work function of 3.44 eV for MgPd and Pd–P nearest across (its joined cell's furthest atom, of Pd, moved 0.53 Å; less sure, for charge in r²SCAN's own bands)"], "bonding": "shortest distance across 2.28 Å (Pd–P, the film's atom first); contacts within 1.17 times their covalent radii and 0.7 Å of both atoms' shortest: Pd–P 7.2 per nm² at 2.28–2.53 Å, Mg–P 1.2 per nm² at 2.81 Å, Pd–Sr 4.8 per nm² at 2.87–3.36 Å, Mg–Sr 4.8 per nm² at 3.17–3.67 Å", "structure": {"cell_A": [[2.919, 7.136, 0.0], [-8.756, 7.136, 0.0], [0.0, 0.0, 51.2]], "symbols": "Sr P P Sr P P Sr Sr P P Sr P P Sr Sr P P Sr P P Sr Sr P P Sr P P Sr Sr P P Sr P P Sr Sr P P Sr P P Sr Sr P P Sr P P Sr Sr P P Sr P P Sr Sr P P Sr P P Sr Sr P P Sr P P Sr Sr P P Sr P P Sr Sr P P Sr P P Sr Mg Pd Mg Pd Mg Pd Mg Pd Mg Pd Mg Pd Mg Pd Mg Pd Mg Pd Mg Pd Mg Pd Mg Pd Mg Pd Mg Pd Mg Pd Mg Pd Mg Pd Mg Pd Mg Pd Mg Pd Mg Pd Mg Pd Mg Pd Mg Pd Mg Pd Mg Pd Mg Pd Mg Pd Mg Pd Mg Pd Mg Pd Mg Pd Mg Pd Mg Pd Mg Pd", "substrate_atoms": 84, "positions_from_the_learned_potential_A": [[-0.11, 0.2, 6.76], [-5.95, 8.42, 6.74], [-7.28, 9.61, 8.05], [-4.4, 10.61, 8.24], [1.49, 4.75, 7.95], [-5.9, 12.97, 9.39], [-0.03, 7.07, 9.5], [-7.28, 10.68, 10.99], [-4.42, 9.38, 11.09], [-5.85, 8.29, 12.4], [-2.94, 7.14, 12.42], [-0.01, 5.98, 12.44], [1.4, 4.88, 13.76], [-1.45, 3.6, 13.84], [-5.83, 7.17, 15.34], [-0.06, 1.31, 15.43], [-4.39, 9.55, 16.74], [1.44, 3.57, 16.76], [-1.47, 4.72, 16.78], [-0.06, 5.83, 18.1], [-5.83, 14.24, 18.18], [-4.37, 10.67, 19.68], [-7.35, 9.39, 19.76], [-0.01, 1.15, 21.08], [-5.86, 7.14, 21.1], [-5.85, 13.12, 21.12], [-1.51, 4.88, 22.44], [1.47, 3.6, 22.52], [0.01, 0.03, 24.02], [-5.89, 8.44, 24.1], [-7.31, 9.55, 25.42], [-4.4, 10.7, 25.44], [1.45, 4.72, 25.46], [-5.9, 12.94, 26.81], [0.01, 7.05, 26.83], [-7.25, 10.73, 28.48], [-4.49, 9.44, 28.49], [-5.7, 8.44, 30.15], [-2.86, 7.26, 29.82], [0.05, 6.18, 29.99], [1.2, 4.94, 31.82], [-1.72, 3.72, 30.72], [-3.03, 7.34, 6.76], [-0.11, 8.42, 6.74], [-1.44, 9.61, 8.05], [-1.49, 3.48, 8.24], [-4.35, 4.75, 7.95], [-2.98, 5.84, 9.39], [-5.87, 7.07, 9.5], [-1.44, 10.68, 10.99], [-1.51, 2.25, 11.09], [-0.01, 8.29, 12.4], [2.9, 7.14, 12.42], [-5.85, 5.98, 12.44], [-4.43, 4.88, 13.76], [-4.37, 10.74, 13.84], [0.01, 7.17, 15.34], [-2.97, 8.44, 15.43], [-1.47, 2.42, 16.74], [-1.48, 10.7, 16.76], [-4.39, 11.85, 16.78], [-5.89, 5.83, 18.1], [-2.91, 7.1, 18.18], [-1.45, 3.54, 19.68], [-1.51, 9.39, 19.76], [-2.93, 8.29, 21.08], [-0.02, 7.14, 21.1], [-2.93, 5.98, 21.12], [-4.43, 12.01, 22.44], [-4.37, 3.6, 22.52], [-2.91, 7.17, 24.02], [-0.06, 8.44, 24.1], [-1.47, 9.55, 25.42], [-1.48, 3.57, 25.44], [-4.39, 4.72, 25.46], [-2.97, 5.82, 26.79], [-5.84, 7.14, 26.89], [-1.52, 10.63, 28.22], [-1.37, 2.12, 28.24], [0.04, 8.37, 29.61], [0.05, 0.15, 30.11], [-5.86, 6.22, 29.78], [-4.38, 4.96, 30.77], [-4.15, 10.94, 31.07], [-6.49, 10.6, 44.46], [-0.26, 2.99, 43.4], [-7.44, 8.2, 42.64], [-6.46, 10.57, 41.69], [-0.21, 2.93, 40.75], [-7.39, 8.15, 39.87], [-6.4, 10.5, 38.96], [-0.17, 2.89, 38.05], [-7.35, 8.09, 37.11], [-6.35, 10.44, 36.27], [-0.1, 2.79, 35.35], [-7.33, 7.97, 34.32], [-6.2, 10.34, 33.6], [0.19, 2.89, 32.71], [1.68, 7.75, 44.46], [-0.84, 7.27, 43.4], [0.73, 5.35, 42.64], [1.72, 7.71, 41.69], [-0.79, 7.21, 40.75], [0.78, 5.29, 39.87], [1.77, 7.65, 38.96], [-0.76, 7.17, 38.05], [0.83, 5.25, 37.15], [1.79, 7.58, 36.23], [-0.71, 7.11, 35.25], [0.91, 5.19, 34.45], [1.76, 7.72, 33.43], [-0.5, 6.65, 32.38], [-2.4, 9.17, 44.46], [-4.93, 8.7, 43.4], [-3.35, 6.77, 42.64], [-2.37, 9.14, 41.69], [-4.88, 8.64, 40.75], [-3.31, 6.72, 39.87], [-2.31, 9.08, 38.96], [-4.84, 8.6, 38.05], [-3.26, 6.69, 37.11], [-2.26, 9.03, 36.2], [-4.77, 8.52, 35.26], [-3.22, 6.62, 34.32], [-2.16, 8.84, 33.31], [-4.77, 8.43, 32.49], [-1.82, 4.89, 44.46], [-4.35, 4.42, 43.4], [-2.77, 2.49, 42.64], [-1.79, 4.86, 41.69], [-4.3, 4.36, 40.75], [-2.72, 2.44, 39.87], [-1.73, 4.79, 38.96], [-4.26, 4.32, 38.05], [-2.68, 2.38, 37.15], [-1.67, 4.76, 36.3], [-4.2, 4.29, 35.42], [-2.66, 2.36, 34.47], [-1.61, 4.68, 33.69], [-4.1, 4.12, 32.87], [-5.9, 6.32, 44.46], [-5.51, 12.98, 43.4], [-3.94, 11.05, 42.64], [-5.87, 6.29, 41.69], [-5.46, 12.92, 40.75], [-3.89, 11.0, 39.87], [-5.82, 6.22, 38.96], [-5.43, 12.88, 38.05], [-3.83, 10.94, 37.13], [-5.76, 6.19, 36.2], [-5.34, 12.81, 35.38], [-3.74, 10.89, 34.39], [-5.74, 6.12, 33.26], [-5.51, 12.84, 32.81]], "relaxed_positions_A": [[-0.11, 0.2, 6.76], [-5.95, 8.42, 6.74], [-7.28, 9.61, 8.05], [-4.4, 10.61, 8.24], [1.49, 4.75, 7.95], [-5.9, 12.97, 9.39], [-0.03, 7.07, 9.5], [-7.28, 10.68, 10.99], [-4.42, 9.38, 11.09], [-5.85, 8.29, 12.4], [-2.94, 7.14, 12.42], [-0.01, 5.98, 12.44], [1.4, 4.88, 13.76], [-1.45, 3.6, 13.84], [-5.83, 7.17, 15.34], [-0.06, 1.31, 15.43], [-4.39, 9.55, 16.74], [1.44, 3.57, 16.76], [-1.47, 4.72, 16.78], [-0.06, 5.83, 18.1], [-5.83, 14.24, 18.18], [-4.37, 10.67, 19.68], [-7.35, 9.39, 19.76], [-0.01, 1.15, 21.08], [-5.86, 7.14, 21.1], [-5.85, 13.12, 21.12], [-1.51, 4.88, 22.44], [1.47, 3.6, 22.52], [0.01, 0.03, 24.02], [-5.89, 8.44, 24.1], [-7.31, 9.55, 25.42], [-4.4, 10.7, 25.44], [1.45, 4.72, 25.46], [-5.88, 12.96, 26.78], [0.02, 7.05, 26.82], [-7.24, 10.74, 28.45], [-4.49, 9.44, 28.52], [-5.71, 8.4, 30.17], [-2.87, 7.24, 29.76], [0.04, 6.13, 29.84], [1.4, 4.7, 31.54], [-1.71, 3.71, 30.73], [-3.03, 7.34, 6.76], [-0.11, 8.42, 6.74], [-1.44, 9.61, 8.05], [-1.49, 3.48, 8.24], [-4.35, 4.75, 7.95], [-2.98, 5.84, 9.39], [-5.87, 7.07, 9.5], [-1.44, 10.68, 10.99], [-1.51, 2.25, 11.09], [-0.01, 8.29, 12.4], [2.9, 7.14, 12.42], [-5.85, 5.98, 12.44], [-4.43, 4.88, 13.76], [-4.37, 10.74, 13.84], [0.01, 7.17, 15.34], [-2.97, 8.44, 15.43], [-1.47, 2.42, 16.74], [-1.48, 10.7, 16.76], [-4.39, 11.85, 16.78], [-5.89, 5.83, 18.1], [-2.91, 7.1, 18.18], [-1.45, 3.54, 19.68], [-1.51, 9.39, 19.76], [-2.93, 8.29, 21.08], [-0.02, 7.14, 21.1], [-2.93, 5.98, 21.12], [-4.43, 12.01, 22.44], [-4.37, 3.6, 22.52], [-2.91, 7.17, 24.02], [-0.06, 8.44, 24.1], [-1.47, 9.55, 25.42], [-1.48, 3.57, 25.44], [-4.39, 4.72, 25.46], [-2.97, 5.84, 26.77], [-5.84, 7.15, 26.88], [-1.5, 10.64, 28.22], [-1.41, 2.14, 28.24], [0.03, 8.36, 29.63], [0.03, 0.11, 30.07], [-5.83, 6.18, 29.77], [-4.35, 4.95, 30.79], [-4.14, 10.92, 31.09], [-6.52, 10.64, 44.54], [-0.29, 3.03, 43.48], [-7.47, 8.24, 42.72], [-6.49, 10.61, 41.77], [-0.24, 2.97, 40.84], [-7.43, 8.19, 39.95], [-6.43, 10.54, 39.05], [-0.2, 2.93, 38.13], [-7.38, 8.12, 37.18], [-6.38, 10.46, 36.33], [-0.14, 2.84, 35.42], [-7.36, 8.01, 34.39], [-6.23, 10.34, 33.64], [0.15, 3.0, 32.79], [1.65, 7.79, 44.54], [-0.88, 7.31, 43.48], [0.7, 5.39, 42.72], [1.68, 7.75, 41.77], [-0.83, 7.25, 40.84], [0.75, 5.34, 39.95], [1.74, 7.69, 39.05], [-0.79, 7.21, 38.13], [0.8, 5.29, 37.22], [1.77, 7.62, 36.3], [-0.73, 7.13, 35.3], [0.88, 5.2, 34.57], [1.74, 7.81, 33.49], [-0.17, 6.32, 32.26], [-2.43, 9.22, 44.54], [-4.96, 8.74, 43.48], [-3.38, 6.81, 42.72], [-2.4, 9.18, 41.77], [-4.91, 8.68, 40.84], [-3.34, 6.76, 39.95], [-2.35, 9.12, 39.05], [-4.87, 8.64, 38.13], [-3.3, 6.74, 37.19], [-2.28, 9.06, 36.26], [-4.8, 8.55, 35.34], [-3.31, 6.65, 34.45], [-2.15, 8.76, 33.32], [-4.77, 8.39, 32.52], [-1.85, 4.93, 44.54], [-4.38, 4.46, 43.48], [-2.8, 2.53, 42.72], [-1.82, 4.9, 41.77], [-4.33, 4.4, 40.84], [-2.76, 2.48, 39.95], [-1.76, 4.84, 39.05], [-4.29, 4.36, 38.13], [-2.72, 2.42, 37.22], [-1.71, 4.81, 36.37], [-4.25, 4.32, 35.47], [-2.71, 2.41, 34.55], [-1.71, 4.75, 33.73], [-4.19, 4.06, 32.89], [-5.94, 6.36, 44.54], [-5.54, 13.02, 43.48], [-3.97, 11.1, 42.72], [-5.9, 6.33, 41.77], [-5.5, 12.96, 40.84], [-3.92, 11.04, 39.95], [-5.85, 6.26, 39.05], [-5.46, 12.92, 38.13], [-3.87, 10.97, 37.19], [-5.8, 6.22, 36.27], [-5.37, 12.83, 35.43], [-3.77, 10.88, 34.43], [-5.81, 6.12, 33.35], [-5.63, 12.85, 32.85]], "largest_force_eV_per_A": 0.027}, "run_times": ["structure search with the learned potential PET-MAD and D3 (154 atoms): 280 s on 16 vCPUs (AMD EPYC).", "r²SCAN+rVV10 potentials and edges of a bulk crystal in our DFT code (14 atoms): 8 s on 16 vCPUs (AMD EPYC).", "HSE06 band edges of a bulk crystal in our DFT code (14 atoms): 17 s on 16 vCPUs (AMD EPYC).", "r²SCAN+rVV10 relaxation of a slab in our DFT code, 5 runs (70 to 154 atoms): 102 to 811 s each on 16 vCPUs (Intel Xeon).", "r²SCAN+rVV10 single point of a slab in our DFT code, 5 runs (70 to 154 atoms): 78 to 988 s each on 16 vCPUs (AMD EPYC, Intel Xeon)."]}